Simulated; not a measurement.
{"reaction": "TaH3Cp2 + HI → TaH3CpI + CpH", "what": "Protolysis in the gas: the I of HI takes the place of Cp on Ta, and that leaves with its H.", "abbreviations": {"CpH": "cyclopentadiene, C5H6", "Cp": "cyclopentadienyl, C5H5"}, "about": "One reaction of two uncharged molecules in the gas. The first is a precursor for atomic layer or chemical vapour deposition, a fragment of one or the product of its earlier exchanges, and the other a co-reactant, etchant, by-product or radical that it may meet. Such reactions run where doses overlap, and are only analogues of those on a surface. The reaction was listed by rule, so the same pair may react faster in another way, and its molecules may never have been made. Each is taken as a monomer, though some, such as BH3 and many of Al's, dimerise. Formulas show which atoms are joined, and no multiple bonds.", "method": {"program": "PySCF 2.15.1, in Gaussian basis sets with density fitting. Elements beyond Kr have scalar-relativistic core potentials, and lighter ones no relativity.", "search": "The learned potential OrbMol-v2 searched each molecule's shapes, conformers and spins. It sought the path from random guesses with the bonds half made, and by drawing the free molecules together, and followed each saddle down on both sides. Isomers of one complex are taken to interconvert freely.", "structures": "The lowest few forms of each molecule and the lowest path's saddles were relaxed in ωB97X-D3(BJ), in def2-TZVP with def2-SVP on C and H. So were that path's intermediates, and the reactants' complex and the deepest one where the potential binds them by over 34 kJ/mol, in one whole spin. That functional also gave the harmonic vibrations (by finite differences), the dipoles, the Mayer bond orders and the Hirshfeld charges, whose free atoms are spherical, spin-restricted Hartree–Fock ones.", "energies": "Single points on those structures in def2-TZVPD, with no counterpoise correction. ωB97M-V is the main method, and each molecule has the spin that is lowest in it. Open shells are unrestricted, and so is a singlet saddle, pair's complex or molecule with a partly filled d shell, where ωB97X-D3(BJ) finds that lower. Those states were tested for stability only in that functional, from which the others start. The d⁰ molecules of Cr, Ru and Os were tested too, unless a doubt says otherwise, but are taken as open shells only where all four functionals prefer that by 8 kJ/mol or more, since exact exchange favours it. Other singlet molecules are restricted and untested. r²SCAN has no exact exchange, and usually puts barriers too low. Spin–orbit coupling is left out, but for the levels of free O, OH and halogen atoms, which are from separate first-order PBE0 runs in our DFT code.", "thermal_terms": "Ideal gases at 1 bar, of rigid rotors with unscaled harmonic vibrations, each in one conformer. The entropy of modes under about 100 cm⁻¹ is damped by Grimme's formula. All the methods share these terms."}, "known_errors": ["Against measurements on small molecules, ωB97M-V missed three of our five marks. Its reaction enthalpies are off by 7 kJ/mol on average (8%) in 27 cases with no transition metal, which passed, and by 20 (24%) in 14 with one, which missed. Its 16 rates of abstraction are off threefold on average, which passed. Its 12 other rates are off twentyfold, and their changes between like cases by 106%, which missed. The worst are its only two of transition metals: Ti(NMe2)4 with NH3 is ten million times too slow, for no known reason, and Fe(CO)4 with H2, which changes spin, 20,000 times too fast. Its 20 activation energies are off by 7 kJ/mol (42%), which missed. In that order CCSD(T), which lacks that Ti case, is off by 6%, 16%, elevenfold, eightfold and 21%. Four more cases have no calculated rate. Nearly all the rates are of silanes and germanes, and none is of Mo, W, Ru, Rh or Ir, nor of an exchange between centres, a silylation, an addition to an oxo or a transfer of O.", "In 47 random cases with a rate, most of them small, a separate search from other random starts gave one over ten times higher in 1 (2%), by 300,000 times, and over ten times lower in 2.", "DFT refines only the potential's lowest saddle for a stage, unless that fails. "], "molecules": {"TaH3Cp2": {"spin": "singlet", "reacting_bonds": ["Ta–C 2.38 Å, order 0.42; summed over that group's 5 donor atoms, 2.00"], "charges_e": ["Ta +0.25"], "dipole_D": 2.84, "symmetry_number": 2}, "HI": {"spin": "singlet", "reacting_bonds": ["H–I 1.61 Å, order 0.99"], "dipole_D": 0.51, "symmetry_number": 1}, "TaH3CpI": {"spin": "singlet", "reacting_bonds": ["Ta–I 2.63 Å, order 1.11"], "charges_e": ["Ta +0.32"], "dipole_D": 3.82, "symmetry_number": 1}, "CpH": {"spin": "singlet", "reacting_bonds": ["H–C 1.11 Å, order 0.92"], "dipole_D": 0.49, "symmetry_number": 2}}, "reaction_enthalpy_at_298_K_kJ_mol": {"ωB97M-V": 82.1, "PW6B95-D3(BJ)": 86.9, "PBE0-D3(BJ)": 80.1, "r²SCAN-D4": 73.2, "range": "13.7 kJ/mol, 17% of their mean size", "signs": "agree"}, "of_which_zero_point_kJ_mol": 5.1, "reaction_entropy_at_298_K_J_mol_K": 54.1, "ωB97M-V_reaction_free_energy_at_1_bar_kJ_mol": {"100 °C": 62.0, "200 °C": 56.9, "300 °C": 52.0, "400 °C": 47.2}, "paths": [{"whole_spin": "singlet", "tries": 176, "path": "The lowest found, which DFT didn't confirm whole, so it has no rate. A lower one may exist.", "stages": [{"no_saddle_in_DFT": "The potential has one between the reactants' complex and an intermediate. DFT converged no saddle from it.", "electronic_energy_of_the_potentials_saddle_over_the_free_reactants_kJ_mol": {"ωB97M-V": 111.2, "PW6B95-D3(BJ)": 95.9, "PBE0-D3(BJ)": 88.0, "r²SCAN-D4": 81.4, "range": "29.8 kJ/mol, 32% of their mean size", "signs": "agree"}}, {"no_saddle_in_DFT": "The potential has one between an intermediate that of the reacting bonds has only the old Ta–C and the new H–C and the products' complex. DFT converged one from it, but its descents didn't reach those minima.", "electronic_energy_of_the_potentials_saddle_over_the_free_reactants_kJ_mol": {"ωB97M-V": 134.6, "PW6B95-D3(BJ)": 124.6, "PBE0-D3(BJ)": 128.9, "r²SCAN-D4": 125.6, "range": "10.0 kJ/mol, 8% of their mean size", "signs": "agree"}}], "lowest_complexes_found": [{"what": "the reactants' complex", "enthalpy_over_the_free_reactants_at_298_K_kJ_mol": {"ωB97M-V": -23.2, "PW6B95-D3(BJ)": -30.0, "PBE0-D3(BJ)": -35.7, "r²SCAN-D4": -34.0, "range": "12.5 kJ/mol, 41% of their mean size", "signs": "agree"}, "entropy_at_298_K_J_mol_K": -136.7, "parting": ["Ta–C 2.38 Å, order 0.43; summed over that group's 5 donor atoms, 2.06", "H–I 1.67 Å, order 0.79"], "forming": ["Ta–I 4.30 Å, order 0.10", "H–C 2.75 Å, order 0.00"], "charge_on_the_first_reactants_atoms_e": 0.1}]}], "run_times": ["search over shapes, conformers and spins, with the learned potential OrbMol-v2, 4 runs (2 to 24 atoms): 7 to 188 s each on 4 vCPUs (AMD EPYC, Intel Xeon).", "ωB97X-D3(BJ) relaxations and vibrations, and single points in four functionals, in PySCF, 2 runs (15 to 24 atoms): 611 to 2,384 s each on 8 vCPUs (AMD EPYC).", "ωB97X-D3(BJ) relaxations and vibrations, and single points in four functionals, in PySCF, 2 runs (2 to 11 atoms): 11 to 154 s each on 4 vCPUs (AMD EPYC).", "search for a reaction's path, with the learned potential OrbMol-v2, 2 runs (26 atoms): 1,185 to 1,506 s each on 16 vCPUs (AMD EPYC).", "ωB97X-D3(BJ) saddle search and vibrations, and single points in four functionals, in PySCF, 2 runs (26 atoms): 11,195 to 16,330 s each on 16 vCPUs (AMD EPYC).", "ωB97X-D3(BJ) relaxation of a complex, its vibrations, and single points in four functionals, in PySCF, 2 runs (26 atoms): 3,073 to 3,918 s each on 16 vCPUs (AMD EPYC)."]}